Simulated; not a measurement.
{"series": "Pairs of Na on a site of Zn with a defect on a site of Zn in zinc-blende ZnS, at the charge -2", "what_changes": "the partner", "about": "These values are gathered from the members' own records, and the series may have further members that aren't given here. A pair of members is compared in the methods that have both. The methods disagree on it if two put it in opposite orders, each by more than any stated margin, and it's otherwise too close to tell if one is within that margin. Signs are counted likewise. A percentage is null where the mean size is within the margin. Agreement between methods doesn't show that they're right.", "quantities": [{"quantity": "the relaxation volume with the Fermi level tied to the valence band's edge, in Å³", "methods_and_checks": ["Plane-wave PAW DFT, from supercells' stresses, with each method on its own lattice. Against measurements, and as a share of their mean size, HSE06 missed the volumes of 12 dopants in Si, Ge, GaAs and diamond by 20% on average, the pressure shifts of 16 levels in Si, Ge, GaAs and InP by 19%, and the traceless dipoles of 6 defects in Si and diamond by 26%, with every clear sign right. Most of those levels' shifts are largely the band's own. No other host was checked, and so no oxide or nitride."], "members": [{"member": "Ag on a site of Zn", "note": "In the search this pair lay above its separated parts at every Fermi level, so it isn't bound, and would last only while they can't move.", "HSE06": 20.3, "DD-r²SCAN": 19.5, "r²SCAN": 19.2}, {"member": "Na on a site of Zn", "note": "In the search this pair lay above its separated parts at every Fermi level, so it isn't bound, and would last only while they can't move.", "HSE06": 24.8, "DD-r²SCAN": 23.8, "r²SCAN": 23.8}], "agreement": {"margin": 0.7, "all methods": {"on_each_member's_sign": {"agree": 2, "disagree": 0}, "on_each_pair's_order": {"agree": 1, "disagree": 0}}, "DD-r²SCAN against HSE06": {"on_each_member's_sign": {"agree": 2, "disagree": 0}, "on_each_pair's_order": {"agree": 1, "disagree": 0}, "mean_difference": -0.9, "mean_absolute_difference_as_percent_of_the_mean_size": 4.0, "mean_absolute_difference_in_changes_between_members_as_percent_of_their_mean_size": 4.4}, "r²SCAN against HSE06": {"on_each_member's_sign": {"agree": 2, "disagree": 0}, "on_each_pair's_order": {"agree": 1, "disagree": 0}, "mean_difference": -1.05, "mean_absolute_difference_as_percent_of_the_mean_size": 4.7, "mean_absolute_difference_in_changes_between_members_as_percent_of_their_mean_size": 2.2}}}]}